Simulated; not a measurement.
{"film": "amorphous InGaZnO₄", "defect": "one added F", "series": "Added F atoms in amorphous InGaZnO₄, from site to site", "method": "Plane-wave PAW DFT in our DFT code, at the one k-point (¼, ¼, ¼) and at the film's own fixed lattice. r²SCAN found the structures, with the middle of a smooth cutoff at 330 eV in the searches and then at 540 eV. HSE06, DD-PBE0 and HISS are single points at those structures, at 510 eV. DD-PBE0 has 1/ε∞ = 0.276 of exact exchange, by the film's calculated ε∞, and HISS is a double range-separated hybrid. An even number of electrons was relaxed without spin, and then tested for a lower magnetic state in r²SCAN, but not in the hybrids. \"HSE06, relaxed\" is no single point, but has each structure converged again in HSE06. At each charge DFT relaxed starting structures about the site. Where a first round of those gave a form of the wanted sort, with an even number of electrons, a learned potential proposed more. The lowest form of that sort was taken, which needn't be the lowest in the cell. Where hops were searched, it then settled, step by step, into any lower minimum that it reaches with its charge kept, either over less than 0.2 eV or, if that minimum is no hop away, by a way no higher than its lowest hop. The film wasn't annealed about it. Only the ion F⁻ was searched, between the film's atoms or in the place of an O that it pushes out. The first starts lay within about 3.5 Å of the chosen O, and were followed wherever they relaxed to. A hop moves the defect by over 1.5 Å, or changes which anions are bonded to each other. It keeps its charge all the way, and in r²SCAN has a barrier back of at least 0.15 eV. Ways on which the charge leaves for a band weren't aimed at, and don't count. A move of under 2.5 Å counts only if the ion both loses a metal and gains one. Changing places with an O was hardly searched. A hop may only cross the void that it's in, and leaving that can take several times as much, so the lowest doesn't show how mobile it is. A hop's barrier is r²SCAN's highest saddle over the start, with no zero-point energy or correction for images. Where it has several, those within 0.1 eV of that one were tested too, and some lower ones, as where its prefactor is large. Its rate adds the waiting time over any of them that lengthens the wait by a quarter or more in some method. An untested one may still be the slowest. A rate is along that one way, and counts no time in any minimum but the start. A hop's end may fall further. A single hop may be undone, so these aren't the activation energies of diffusion. Climbing-image nudged elastic bands (NEBs) ran towards the likeliest neighbouring minima. A saddle was sought at each hump, and any that converged was relaxed down both sides, until saddles, or NEBs with no hump, joined the two ends, or a few rounds had run. The lowest hops found are given, with each sort of end in turn. Rates are from harmonic transition-state theory with quantum modes and no thermal expansion, times Skodje and Truhlar's tunnelling factor for a parabolic barrier. A prefactor is one saddle's rate divided by exp(−barrier/kT), so it includes the zero-point energy, which the barrier leaves out. Every method's rate has r²SCAN's prefactor, in which any other mode within 15 cm⁻¹ of zero counts as 15. The modes are the whole cell's, at the lower cutoff. Structures and charges are r²SCAN's. A way that was still unjoined after a few rounds of NEBs was dropped, unless those put it under every joined hop, in which case more were run. In, Ga and Zn count as bonded to O, F or N within 2.65, 2.35 and 2.5 Å, and to Cl within 0.35 more. Two anions are bonded within 2.1 Å, or 2.3 with Cl. A metal's count of O leaves out an added O₂. Its bond to O is broken or made if it passes that length by 0.15 Å on both sides.", "film's_making": "The film is modelled by 8 cubic, periodic and stoichiometric cells of 168 atoms, with no surface and no hydrogen of their own. A learned potential cooled each from a melt, at 10 K/ps from 1,900 to 700 K, at no pressure. r²SCAN relaxed the cells to zero pressure, though a cube keeps a shear stress of about 1 GPa, and aged them: it put a vacancy (neutral, and +2) or a proton at each O, or a hydride beside each metal atom, relaxed, undid that and relaxed again, and kept any form that was over 0.04 eV lower with no O–O or metal–metal bond. A wider search can still find lower ones. A sputtered or ALD film isn't made so, and its structure may differ.", "known_errors": "At 14 sites of seven such defects in two compositions, r²SCAN's search was repeated with about twice the starts and paths. Two, of F and Cl in an O's place, found lower starts and hadn't ended. Of the others' 14 lowest barriers, eight stayed within 0.05 eV, and six fell, by 3 to 23%, so a lower hop is often missed. Converged again in cells four times as large, in r²SCAN at the lower cutoff, 13 barriers moved by 0.06 eV (root mean square; 4% of their mean), and one of them by about 20%. Another, which moves 26 atoms, didn't converge there. At the same structures, 94 r²SCAN barriers, none of them O₂'s, differed in VASP by 0.05 eV (root mean square; 4% of their mean), and the oxide ion's by 9%. Against the RPA at the same structures, 131 barriers of F, Cl, N₂ and the oxide ion differed by 8% in r²SCAN, 4% in HSE06, 5% in DD-PBE0 and 14% in HISS (root mean squares, over their mean of 1.3 eV). These defects' prefactors weren't tested, and nor was the harmonic approximation.", "lab_check": "We know of no measured barrier or rate that is surely this defect's, so these values are unchecked.", "cell": {"atoms": "In24 Ga24 Zn24 O96", "side_Å": 12.85, "film's_density_g/cm³": 5.84}, "site": "cell 7, site 140, an O that was chosen at random, apart from its cell's others, though its defect then led to a lower form of the cell", "charges": [{"charge": "−1", "start": {"it_is": "a fluoride ion", "its_anions": [{"atom": "F", "its_metals_(and_how_many_O_each_has)": "Zn at 1.99 Å (3 O), Ga at 2.01 Å (4 O), In at 2.49 Å (5 O)", "Bader_charge_e": -0.8}]}, "search": "21 relaxations at neighbouring places, 15 NEBs and 15 saddles, some of which may be the same", "hops": [{"hop": "F moves to another place", "its_move_Å": 3.96, "its_metals": {"kept": "none", "lost": "InGaZn", "gained": "In2Zn"}, "saddles_on_the_way": 1, "film's_change": {"furthest_move": "F by 3.96 Å", "move_over_0.5_Å": "1 F, 4 O, 1 Zn, 1 Ga and 1 In", "bonds_broken": "1 In–O, 1 Ga–O and 3 Zn–O", "bonds_made": "1 In–O, 1 Ga–O and 4 Zn–O"}, "saddle": {"its_unstable_mode_moves_most": "F", "its_anions": [{"atom": "F", "its_metals_(and_how_many_O_each_has)": "Zn at 1.99 Å (4 O), Zn at 2.21 Å (4 O), In at 2.28 Å (5 O)", "Bader_charge_e": -0.81}], "atoms_within_3.5_Å_of_the_moving_F_xyz": "F 0.00 0.00 0.00; Zn 1.36 1.19 -0.82; Zn -0.60 -1.95 -0.84; In -1.29 -0.49 1.82; O 0.10 -2.12 1.19; O -0.31 2.22 -1.29; O -2.30 -1.46 0.10; O 2.51 -0.58 -0.91; O -1.72 1.62 1.49; In 2.06 -1.76 0.77; In -2.27 2.17 -0.52; O 0.21 -1.78 -2.71; O 1.45 0.76 -2.92; O 2.64 2.09 0.45", "imaginary_wavenumber_cm⁻¹": 61}, "end": {"it_is": "a fluoride ion", "its_anions": [{"atom": "F", "its_metals_(and_how_many_O_each_has)": "Zn at 2.05 Å (4 O), In at 2.18 Å (5 O), In at 2.32 Å (5 O)", "Bader_charge_e": -0.79}]}, "end_over_the_start_eV": {"r²SCAN": 1.23, "HSE06": 1.28, "DD-PBE0": 1.29, "HISS": 1.35, "HSE06, relaxed": 1.25}, "barrier_eV": {"r²SCAN": 1.75, "HSE06": 1.82, "DD-PBE0": 1.83, "HISS": 1.98, "HSE06, relaxed": 1.81}, "barrier's_range_across_methods": {"eV": 0.23, "percent_of_their_mean": 13}, "zero-point_change_eV": -0.04, "rates": {"100 °C": {"prefactor_THz": 28.0, "log10_of_the_rate_per_second": {"r²SCAN": -10.2, "HSE06": -11.1, "DD-PBE0": -11.3, "HISS": -13.3, "HSE06, relaxed": -11.0}, "range_in_decades": 3.1}, "250 °C": {"prefactor_THz": 26.0, "log10_of_the_rate_per_second": {"r²SCAN": -3.4, "HSE06": -4.1, "DD-PBE0": -4.3, "HISS": -5.7, "HSE06, relaxed": -4.1}, "range_in_decades": 2.2}, "400 °C": {"prefactor_THz": 25.0, "log10_of_the_rate_per_second": {"r²SCAN": 0.3, "HSE06": -0.2, "DD-PBE0": -0.3, "HISS": -1.4, "HSE06, relaxed": -0.2}, "range_in_decades": 1.7}}}, {"hop": "F moves to another place", "its_move_Å": 3.2, "its_metals": {"kept": "Ga", "lost": "InZn", "gained": "GaZn"}, "saddles_on_the_way": 1, "film's_change": {"furthest_move": "F by 3.20 Å", "move_over_0.5_Å": "1 F, 3 O and 1 Ga", "bonds_broken": "1 Ga–O and 1 Zn–O", "bonds_made": "1 Ga–O and 1 Zn–O"}, "saddle": {"its_unstable_mode_moves_most": "F", "its_anions": [{"atom": "F", "its_metals_(and_how_many_O_each_has)": "Ga at 1.91 Å (4 O), Zn at 2.37 Å (4 O)", "Bader_charge_e": -0.81}], "atoms_within_3.5_Å_of_the_moving_F_xyz": "F 0.00 0.00 0.00; Ga 0.55 1.35 -1.23; Zn -1.02 -1.18 1.79; O 0.88 -0.87 2.05; O -1.20 0.80 -1.94; O 2.01 1.41 0.10; Zn 1.17 1.15 1.90; O -2.56 -0.70 0.62; Ga 2.01 -1.70 0.82; Ga -2.69 0.74 -0.72; O 1.47 -2.41 -0.78; O -2.11 2.24 0.31; In -0.45 -0.77 -3.07; O -1.34 -2.46 -1.67; O 1.34 0.91 -2.92; O -0.55 1.62 2.88; Ga -0.09 -3.32 -0.61; O -1.10 -3.09 0.98", "imaginary_wavenumber_cm⁻¹": 111}, "end": {"it_is": "a fluoride ion", "its_anions": [{"atom": "F", "its_metals_(and_how_many_O_each_has)": "Ga at 1.96 Å (4 O), Zn at 2.17 Å (3 O), Ga at 2.20 Å (4 O)", "Bader_charge_e": -0.81}]}, "end_over_the_start_eV": {"r²SCAN": 0.87, "HSE06": 0.84, "DD-PBE0": 0.83, "HISS": 0.84, "HSE06, relaxed": 0.83}, "barrier_eV": {"r²SCAN": 1.83, "HSE06": 1.83, "DD-PBE0": 1.83, "HISS": 1.92, "HSE06, relaxed": 1.82}, "barrier's_range_across_methods": {"eV": 0.1, "percent_of_their_mean": 5}, "zero-point_change_eV": -0.02, "rates": {"100 °C": {"prefactor_THz": 49.0, "log10_of_the_rate_per_second": {"r²SCAN": -11.1, "HSE06": -11.0, "DD-PBE0": -11.1, "HISS": -12.3, "HSE06, relaxed": -10.9}, "range_in_decades": 1.3}, "250 °C": {"prefactor_THz": 51.0, "log10_of_the_rate_per_second": {"r²SCAN": -4.0, "HSE06": -3.9, "DD-PBE0": -4.0, "HISS": -4.8, "HSE06, relaxed": -3.9}, "range_in_decades": 1.0}, "400 °C": {"prefactor_THz": 52.0, "log10_of_the_rate_per_second": {"r²SCAN": 0.0, "HSE06": 0.0, "DD-PBE0": 0.0, "HISS": -0.7, "HSE06, relaxed": 0.1}, "range_in_decades": 0.7}}}], "barriers_of_the_other_hops_that_were_found,_in_r²SCAN_at_the_lower_cutoff_eV": [2.42, 2.64]}], "note_on_the_runs": "A run of rough relaxations has up to four, with the time of all and the steps of the longest.", "run_times": ["rough r²SCAN relaxations of a search, in our DFT code, 18 runs (169 atoms): 96 to 1,045 s each on 4 vCPUs (AMD EPYC, AMD EPYC 9755, Intel Xeon).", "rough r²SCAN bands, with their saddles and descents, in our DFT code, 76 runs (169 atoms): 363 to 6,332 s each on 4 vCPUs (AMD EPYC, AMD EPYC 9755, Intel Xeon).", "r²SCAN saddle search and single point, in our DFT code, 2 runs (169 atoms): 316 to 405 s each on 8 vCPUs (AMD EPYC 9755, Intel Xeon).", "single points in HSE06, DD-PBE0, HISS, with the search for lower states, in our DFT code, 4 runs (169 atoms): 39 to 46 s each on one H100.", "HSE06 saddle search and single point, in our DFT code, 2 runs (169 atoms): 31 to 34 s each on one H100.", "r²SCAN relaxation and single point, in our DFT code, 2 runs (169 atoms): 642 to 648 s each on 8 vCPUs (Intel Xeon).", "HSE06 relaxation and single point, in our DFT code, 2 runs (169 atoms): 23 to 31 s each on one H100.", "the whole cell's rough r²SCAN force constants, by finite differences, in our DFT code, 3 runs (169 atoms): 200 to 235 s each on one H100."]}